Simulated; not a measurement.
{"subject": "Segregation of Ni to the Σ5 (310)[001] symmetric tilt boundary of Mo (bcc)", "series": ["Guests at the Σ5 (310)[001] symmetric tilt boundary of Mo (bcc), in which the guest changes", "Ni at the grain boundaries of Mo (bcc), in which the boundary changes", "Ni at the Σ5 (310)[001] symmetric tilt boundary of bcc metals, in which the host changes"], "method": "Plane-wave PAW r²SCAN, at a cutoff of 480 eV, with no spin–orbit coupling, zero-point energy or entropy. The periodic cell has 130 sites and one guest for every 0.78 nm² of the boundary, 9.3 Å from its images. Its size is fixed, and its second boundary, whose atoms are held, is 13.2 Å away. The learned potential PET-MAD proposed forms at the boundary from 19 starts. r²SCAN relaxed 6 of those forms, mostly the likeliest to be lowest. The perfect crystal, in a cell of 128 sites, was searched likewise. The starts had the guest both on sites and in holes, and an atom that it replaces goes to the perfect crystal. A guest beside a vacancy wasn't tried, and a large one may lie lower there. Relaxations ran to 0.015 eV/Å, looser than the program's default, on 5 k-points with a Gaussian smearing of 0.25 eV. Each energy is a single point on 26 k-points, at a smearing of 0.15 eV, with a search for lower electronic states, extrapolated to no smearing. In those the program solves a few k-points and interpolates to the rest, which isn't its default, and the search's trials take a coarser mesh. The other cells' meshes are about as dense. The other methods are such single points on r²SCAN's lowest structures, scaled to their own volume of Mo: PBEsol (360 eV, lengths × 0.9932) and RPBE (360 eV, lengths × 1.008). Neighbours are an element's atoms up to 1.25 times as far as its nearest. A segregation energy is a form's energy less that of the guest's lowest form in the perfect crystal, so a negative one means that the boundary binds it. Whether the guest would dissolve or precipitate isn't tested.", "known_errors": "In our tests on 14 cases in metals, twice the area moved the lowest segregation energy by 0.04 eV on average (6% of the mean size, and at most 0.20 eV), and the change in the work of separation by 0.05 eV on average (5% of the mean size, and at most 0.39 eV). Harder searches on other potentials found a form over 0.05 eV lower, in the bulk or at the boundary, in none of 40 random cases, and on the faces in 1 of 40.", "lab_check": "This sort missed its lab check, of segregation energies in metals. Differences between guests' enthalpies in one metal were off by 0.43 eV, or 139% of their measured size. The median of three of our higher-energy boundaries stood for a polycrystal. Ours is the lowest site's energy at 0 K, while a measurement is made hot, and averages over many sites.", "clean_boundary": {"method": "r²SCAN", "crystal": "bcc", "sigma": 5, "disorientation_deg": 36.87, "energy_J_m2": 1.835, "excess_volume_A": 0.24, "work_of_separation_J_m2": 4.91, "roomiest_hole_radius_A": 2.19, "roomiest_hole_radius_in_the_bulk_A": 1.76, "repeat_in_coincidence_cells": 1, "found_by": "A search of 1,734 trials on interatomic potentials, ranked by the learned PET-MAD, varied the grains' slide, the boundary's number of atoms and its repeat, at the crystal's composition. r²SCAN relaxed the lowest candidates, and this is the lowest of those that ended soundly, or the simplest that ties with it."}, "in_the_perfect_crystal": [{"form": "in place of Mo", "r²SCAN": {"site_without_the_guest": {"neighbours": "14 Mo at a mean 2.91 Å", "Voronoi_volume_A3": 15.6}, "guest_to_neighbours_A": {"Mo": [2.73, 2.73, 2.73, 2.73, 2.73, 2.74, 2.74, 2.74, 3.09, 3.09, 3.1, 3.1, 3.1, 3.1]}, "guest_Voronoi_volume_A3": 15.5, "largest_move_of_the_host_A": 0.06, "guest_Bader_charge_e": -0.45}}], "at_the_boundary": [{"form": "in place of Mo, 1.2 Å from the plane", "such_places_per_nm2": 12.74, "r²SCAN": {"site_without_the_guest": {"neighbours": "11 Mo at a mean 2.87 Å", "Voronoi_volume_A3": 16.4}, "guest_to_neighbours_A": {"Mo": [2.51, 2.52, 2.61, 2.65, 2.68, 2.73, 2.89, 2.9, 2.96, 2.97]}, "guest_Voronoi_volume_A3": 15.5, "largest_move_of_the_host_A": 0.15, "guest_Bader_charge_e": -0.58, "segregation_energy_eV": -0.75}}, {"form": "interstitial, on the plane", "such_places_per_nm2": 6.37, "r²SCAN": {"nearest_site_of_the_clean_cell_A": 1.95, "guest_to_neighbours_A": {"Mo": [2.31, 2.32, 2.46, 2.46, 2.52, 2.52, 2.52, 2.52]}, "guest_Voronoi_volume_A3": 12.1, "largest_move_of_the_host_A": 0.38, "guest_Bader_charge_e": -0.88, "segregation_energy_eV": -0.7}}, {"form": "in place of Mo, 2.1 Å from the plane", "such_places_per_nm2": 12.74, "r²SCAN": {"site_without_the_guest": {"neighbours": "13 Mo at a mean 2.90 Å", "Voronoi_volume_A3": 16.0}, "guest_to_neighbours_A": {"Mo": [2.58, 2.67, 2.67, 2.67, 2.68, 2.71, 2.9, 2.95, 2.97, 3.06, 3.06, 3.14, 3.2]}, "guest_Voronoi_volume_A3": 15.5, "largest_move_of_the_host_A": 0.13, "guest_Bader_charge_e": -0.54, "segregation_energy_eV": -0.48}}, {"form": "in place of Mo, on the plane (the roomiest site)", "such_places_per_nm2": 6.37, "r²SCAN": {"site_without_the_guest": {"neighbours": "12 Mo at a mean 2.95 Å", "Voronoi_volume_A3": 17.3}, "guest_off_that_site_A": 0.5, "guest_to_neighbours_A": {"Mo": [2.55, 2.56, 2.58, 2.7, 2.71, 2.79, 2.89, 2.95, 3.1, 3.11]}, "guest_Voronoi_volume_A3": 16.6, "largest_move_of_the_host_A": 0.19, "guest_Bader_charge_e": -0.5, "segregation_energy_eV": -0.46}}, {"form": "in place of Mo, 3.1 Å from the plane (the tightest site)", "such_places_per_nm2": 12.74, "r²SCAN": {"site_without_the_guest": {"neighbours": "13 Mo at a mean 2.88 Å", "Voronoi_volume_A3": 15.6}, "guest_to_neighbours_A": {"Mo": [2.62, 2.66, 2.68, 2.72, 2.73, 2.73, 2.74, 2.84, 2.97, 3.03, 3.06, 3.15, 3.19]}, "guest_Voronoi_volume_A3": 15.3, "largest_move_of_the_host_A": 0.07, "guest_Bader_charge_e": -0.48, "segregation_energy_eV": -0.03}}, {"form": "interstitial, 0.7 Å from the plane", "such_places_per_nm2": 12.74, "r²SCAN": {"nearest_site_of_the_clean_cell_A": 1.16, "guest_to_neighbours_A": {"Mo": [2.3, 2.32, 2.49, 2.52, 2.55, 2.68, 2.68, 2.74]}, "guest_Voronoi_volume_A3": 13.4, "largest_move_of_the_host_A": 1.17, "guest_Bader_charge_e": -0.73, "segregation_energy_eV": 0.06}}], "lowest_form": {"segregation_energy_eV": {"r²SCAN": -0.75, "PBEsol": -0.72, "RPBE": -0.67}, "agreement": "The methods agree on the sign. In r²SCAN, PBEsol and RPBE the boundary binds the guest. They span 0.08 eV, or 11% of the largest."}, "cohesion": {"method": "The cell is parted at the weakest cut that was found for the clean boundary (others may be as weak) by 13 Å of vacuum, with a dipole correction, and relaxed. The change in the work of separation is the guest's energy on the faces less that in its lowest form at the boundary (Rice and Wang's measure), so a positive one strengthens it and a negative one embrittles it. This is ideal brittle parting, with no plasticity, and it matters only as far as the guest gathers there. r²SCAN relaxed 3 of the potential's forms on the faces.", "lab_check": "This sort passed its lab check, of the sign of a guest's effect on cohesion in metals. Most of those measurements are loose, and the size of the change is unchecked.", "with_the_guest_in_its_lowest_form_on_or_just_under_either_face": {"form": "in place of Mo, 0.2 Å beneath the outermost plane of a face", "r²SCAN": {"site_without_the_guest": {"neighbours": "7 Mo at a mean 2.79 Å"}, "guest_to_neighbours_A": {"Mo": [2.5, 2.5, 2.55, 2.55, 2.67, 3.07, 3.07]}, "largest_move_of_the_host_A": 0.11, "guest_Bader_charge_e": -0.56, "change_in_work_function_eV": 0.07, "segregation_energy_eV": -1.52}, "change_in_work_of_separation_eV_per_guest": {"r²SCAN": -0.77, "PBEsol": -0.75, "RPBE": -0.76}, "at_this_coverage": {"r²SCAN": {"J_m2": -0.16, "percent_of_the_clean_work": -3.2}}, "agreement": "The methods agree on the sign. In r²SCAN, PBEsol and RPBE it lowers the work of separation of the boundary. They span 0.02 eV, or 3% of the largest."}, "with_the_guest_left_where_that_cut_finds_it": "the same form"}, "structure": {"about": "The lowest form at the boundary, relaxed in r²SCAN, in Å, from the guest outwards. The boundary is normal to z.", "cell": [[7.877, 4.982, 0.0], [-7.877, 4.982, 0.0], [0.0, 0.0, 26.391]], "atoms": "Ni 0.00 0.00 0.00; Mo 0.49 -0.09 2.45; Mo 1.47 0.97 -1.79; Mo -1.71 0.95 -1.73; Mo 1.47 -2.07 -0.76; Mo -1.64 -2.01 -0.68; Mo -1.39 1.90 1.38; Mo 2.89 -0.06 0.15; Mo -0.12 -1.04 -2.71; Mo 1.74 1.98 1.35; Mo -0.11 2.87 -0.73; Mo 0.17 -2.99 1.31; Mo -3.35 -0.06 0.16; Mo -2.60 -0.08 2.55; Mo -1.11 -2.07 3.46; Mo -0.13 1.94 -3.73; Mo 3.02 -1.06 -2.76; Mo 3.04 2.92 -0.74; Mo -3.27 -1.05 -2.74; Mo -0.14 -4.04 -1.74; Mo -2.97 -3.01 1.34; Mo 2.02 -2.04 3.42; Mo 3.74 -0.07 2.53; Mo 0.46 2.91 3.44; Mo -1.08 0.93 4.45; Mo 2.04 0.93 4.41; Mo 1.44 -0.05 -4.74; Mo 4.60 0.95 -1.74; Mo 1.45 3.93 -2.75; Mo -1.71 -0.05 -4.73; Mo 1.45 -3.04 -3.74; Mo -1.70 -3.03 -3.72; Mo 4.61 -2.06 -0.75; Mo -4.56 1.97 1.35; Mo 3.03 1.95 -3.74; Mo -2.68 2.91 3.43; Mo -4.85 0.94 -1.75; Mo -3.28 1.94 -3.74; Mo 0.48 -1.06 5.44; Mo -4.26 -2.07 3.46; Mo 0.49 -4.03 4.45; Mo 6.07 -0.09 0.16; Mo -0.13 -2.04 -5.72; Mo -2.67 -1.07 5.47; Mo -4.24 0.96 4.45; Mo -5.74 -0.06 2.54; Mo -6.52 -0.06 0.15; Mo 4.60 -0.05 -4.73; Mo 1.44 2.94 -5.74; Mo 3.63 -1.06 5.45; Mo -1.71 2.93 -5.74; Mo 0.48 1.93 6.43; Mo -4.86 -0.05 -4.73; Mo -0.14 0.94 -6.73; Mo -1.10 3.91 5.45; Mo 3.02 -2.05 -5.74; Mo 6.18 -1.06 -2.75; Mo 5.21 0.94 4.45; Mo -3.28 -2.05 -5.74; Mo -1.09 -3.05 6.45; Mo -2.66 1.94 6.43; Mo 6.88 -0.06 2.55; Mo 2.06 -3.04 6.44; Mo 3.02 0.95 -6.73; Mo -1.09 -0.06 7.44; Mo -3.29 0.94 -6.73; Mo 3.63 1.94 6.44; Mo 2.06 -0.05 7.43; Mo 1.44 -1.04 -7.72; Mo -1.72 -1.04 -7.72; Mo 1.44 -4.04 -6.73; Mo -5.82 -1.07 5.46; Mo -4.24 -0.05 7.44; Mo -0.14 3.94 -7.72; Mo 0.49 -2.05 8.44; Mo -1.09 2.93 8.44; Mo 4.59 -1.04 -7.72; Mo 1.42 1.93 -8.73; Mo 7.74 -0.05 -4.73; Mo 5.21 -0.05 7.43; Mo -2.66 -2.05 8.45; Mo -1.73 1.93 -8.73; Mo 2.06 2.93 8.44; Mo 6.17 0.95 -6.73; Mo -4.86 -1.04 -7.72; Mo -0.15 -3.05 -8.72; Mo 3.64 -2.05 8.44; Mo 0.49 0.94 9.44; Mo 3.00 -3.05 -8.73; Mo -0.14 -0.04 -9.73; Mo -2.66 0.94 9.44; Mo 4.58 1.93 -8.73; Mo 3.64 0.94 9.44; Mo 3.01 -0.04 -9.73; Mo -3.29 -0.04 -9.72; Mo -1.08 -4.04 9.44; Mo -7.39 -0.05 7.43; Mo -1.08 -1.04 10.43; Mo 2.07 -1.04 10.42; Mo 1.33 -2.04 -10.65; Mo -1.82 -2.04 -10.65; Mo -0.25 2.95 -10.65; Mo -5.81 0.94 9.44; Mo 0.50 3.94 10.43; Mo -4.23 -1.04 10.42; Mo 2.91 2.95 -10.65; Mo 6.17 -0.04 -9.72; Mo -1.07 1.93 11.43; Mo -6.44 -0.04 -9.73; Mo 5.22 -1.04 10.42; Mo 4.48 -2.03 -10.65; Mo 2.08 1.93 11.43; Mo 0.51 -3.05 11.43; Mo -1.40 0.91 -11.84; Mo 1.75 0.91 -11.84; Mo -2.64 -3.05 11.43; Mo -4.22 1.93 11.43; Mo 0.49 -0.04 12.43; Mo 0.18 -4.07 -11.84; Mo -2.66 -0.04 12.43; Mo -4.55 0.91 -11.84; Mo 4.90 0.91 -11.84; Mo 3.64 -0.04 12.43; Mo -0.98 -2.04 -13.04; Mo 2.17 -2.04 -13.04; Mo 0.60 2.95 -13.04; Mo -2.55 2.95 -13.04; Mo -5.81 -0.04 12.43; Mo -4.13 -2.04 -13.04; Mo 6.79 -0.04 12.43"}, "run_times": ["relaxations with the learned potential PET-MAD, which propose the guest's sites, 3 runs (128 to 130 atoms): 84 to 167 s each on 16 vCPUs (AMD EPYC, Intel Xeon).", "r²SCAN relaxation, 4 runs (128 to 130 atoms): 139 to 593 s each on 8 vCPUs (AMD EPYC).", "r²SCAN relaxation, in which at least one calculation stopped for want of memory, 8 runs: 300 to 424 s each on 8 vCPUs (AMD EPYC).", "r²SCAN relaxation, 3 runs (128 to 131 atoms): 18 to 23 s each on one H200.", "r²SCAN relaxation, 4 runs (129 to 131 atoms): 16 to 30 s each on one H100.", "r²SCAN single point, with a search for lower electronic states, in the DFT code, 2 runs (128 to 131 atoms): 36 to 39 s each on one H100.", "r²SCAN single point, with a search for lower electronic states, in the DFT code, 10 runs (128 to 131 atoms): 34 to 65 s each on one H200.", "PBEsol stresses of the perfect crystal, for its lattice, in the DFT code (1 atoms): 5 s on 16 vCPUs (AMD EPYC).", "PBEsol single point, with a search for lower electronic states, in the DFT code, 5 runs (128 to 130 atoms): 27 to 34 s each on one H200.", "PBEsol single point, with a search for lower electronic states, in the DFT code (128 atoms): 22 s on one H100.", "RPBE stresses of the perfect crystal, for its lattice, in the DFT code (1 atoms): 4 s on 16 vCPUs (AMD EPYC).", "RPBE single point, with a search for lower electronic states, in the DFT code, 5 runs (128 to 130 atoms): 15 to 40 s each on one H200.", "r²SCAN relaxation, in which at least one calculation stopped for want of memory, 6 runs: 379 to 788 s each on 16 vCPUs (AMD EPYC).", "r²SCAN relaxation, 3 runs (130 atoms): 537 to 747 s each on 16 vCPUs (AMD EPYC, Intel Xeon).", "RPBE single point, with a search for lower electronic states, in the DFT code (130 atoms): 28 s on one H100.", "r²SCAN relaxation, 3 runs (130 to 131 atoms): 448 to 534 s each on 32 vCPUs (AMD EPYC)."]}